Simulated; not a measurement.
{"property": "binding of a point defect to a dislocation", "host": "Nb", "host_structure": "bcc", "dislocation": "1/2⟨111⟩ 71° mixed dislocation", "burgers_vector": "1/2⟨111⟩, 2.83 Å long", "line": "⟨111⟩", "glide_plane": "{110}", "defect": "interstitial O", "series": ["Interstitials at the 1/2⟨111⟩ 71° mixed dislocation in Nb, by defect", "Interstitial O at the dislocations of Nb, by dislocation", "Interstitial O at the 1/2⟨111⟩ 71° mixed dislocation in bcc elements, by host"], "definition": "The defect's energy in the perfect crystal less that at its best place found at the core, each over the same cell without it, so that a positive value means attraction. The defect is defined by the atoms added and removed, and may take any shape.", "cell": "A periodic cell of 414 atoms, 8.5 Å long along the line, has two straight dislocations of opposite sign. Each lies 19 Å from the nearest other, and the cell was strained to cancel its mean normal stresses across the line, which leaves shear stresses of up to 0.2 GPa. One dislocation takes the defect.", "method": "Plane-wave PAW DFT in our DFT code, at 0 K, with no vibrations or spin–orbit coupling. Every run has a cutoff of 330 eV (the middle of its fade, and below the program's default for many elements) and Gaussian smearing of 0.25 eV. PBEsol relaxed the structures, at its own lattice. The values in r²SCAN and RPBE are single points on those, scaled to each one's own volume. Each supercell's energy follows our DFT code's search for lower electronic states, magnetic ones included. The reference is a perfect supercell of 216 atoms with the same length along the line. Forces are under 0.02 eV/Å, with the atoms over 11 Å across the line from the defect held, on a 1×1×2 k-mesh that is shifted by a quarter step. Half-shifted meshes of 2×2×7 and 3×3×7 in the two cells, run from the same moments with no new search, change PBEsol's binding by +0.03 eV, which is added to each method's value. They also decide between places within 0.08 eV.", "search": "At the core the learned potential PET-MAD made 88 relaxations, from unlike hollows and other places and from random leaps. DFT relaxed 4 structures: the lowest of those. The perfect crystal was searched likewise, with 1 in DFT.", "known_errors": "This kind of calculation narrowly missed its check against measurements. r²SCAN gave 9 of 13 bindings within a factor of 1.5 (median error 18%), while H in Al, N in Fe, O in Ta and Ag in Al were 36 to 70% too weak. Differences between like cases had 13 of 16 signs right, but a median error of 53%, where 50% was allowed. That covers only the hosts Al, Fe, Ni, Cu, Ag, Ta and W. In a test with embedded-atom potentials, this cell bound a vacancy 14% more strongly in W and 15% more strongly in Fe than a cell over twice as wide. In 5 DFT repeats, a line at least half as long again changed the binding by 0.015 eV (3%) on average. In 11 random cases, a search twice as wide and from another seed changed none by over 0.03 eV (3%). On nine bindings in Al, Cu, Mo and W, eight of them in smaller cells, r²SCAN in VASP differed by 0.012 eV (2%) on average, and by at most 0.035 eV (9%). On 27 in Al, Nb and Ta it differed by 0.029 eV (4%) on average, and most for Fe, whose moments differed too: by 0.12 eV (14%) in Ta, and by 0.23 eV in Nb, where our DFT code found no binding. In 58 tests of r²SCAN, PBEsol and RPBE on small cells, these settings gave forces within 0.5% of those at 600 eV with the default cores.", "binding_energy_eV": {"PBEsol": 0.2, "r²SCAN": 0.13, "RPBE": 0.18}, "agreement": "All find attraction. They span 0.07 eV, or 41% of their mean size.", "by_place": {"about": "PBEsol's binding at each unlike place that it relaxed, on the relaxations' mesh, plus the finer meshes' change of the best place's binding. So the other rows can be 0.1 eV off.", "columns": ["x from the core's middle (Å)", "y", "the clean site's volume (% over the crystal's)", "nearest atoms", "binding (eV)"], "rows": [[-2.6, 0.8, 3.0, "6 Nb at 2.11–2.28 Å", 0.2], [-3.0, 1.9, 4.8, "6 Nb at 2.07–2.38 Å", 0.09], [-0.6, 2.9, 6.6, "6 Nb at 2.05–2.46 Å", 0.02]]}, "structures_in_PBEsol": {"about": "Of the main states. Atoms are given in Å from the guest, with z along the line, and at the core y normal to {110}. The crystal's nearest neighbours are 2.83 Å apart. An interstitial's clean site is the six nearest atoms of the clean cell. A Löwdin charge depends on its basis, and suits only a comparison of the two places.", "clean_core": {"atoms_unlike_the_crystal's_by_common_neighbour_analysis_in_2.83_ang_of_line": {"other": 4}}, "at_the_core": {"ang_from_the_core's_middle": 2.7, "side": "on the glide plane", "clean_site's_Voronoi_volume_percent_over_the_crystal's": 3.0, "nearest_atoms": "6 Nb at 2.11–2.28 Å", "host_atoms_that_moved_over_0.3_bonds": 0, "Lowdin_charge_e": -0.54, "moment_added_to_the_cell_muB": 0.0, "atoms": ["O 0.00 0.00 0.00", "Nb 1.31 1.12 1.22", "Nb 1.45 -1.54 -0.24", "Nb -1.07 -1.38 -1.22", "Nb -1.75 1.22 0.01", "Nb -0.92 -1.19 1.71", "Nb 1.05 1.04 -1.74", "Nb 1.49 -1.50 2.64", "Nb -0.20 3.37 -0.79", "Nb -1.82 1.23 -2.83", "Nb -1.78 1.26 2.87", "Nb 1.47 -1.49 -3.06", "Nb -3.47 -1.02 0.88", "Nb 0.09 -3.78 0.77", "Nb -0.19 3.37 2.06", "Nb 3.82 -1.45 0.74", "Nb -3.53 -1.03 -1.98", "Nb 2.65 3.28 0.27", "Nb -0.95 -1.22 -3.94", "Nb 1.15 1.05 3.94"]}, "in_the_perfect_crystal": {"nearest_atoms": "6 Nb at 2.03–2.25 Å", "host_atoms_that_moved_over_0.3_bonds": 0, "Lowdin_charge_e": -0.52, "moment_added_to_the_cell_muB": 0.0, "atoms": ["O 0.00 0.00 0.00", "Nb 0.82 1.43 1.18", "Nb -0.82 -1.43 -1.18", "Nb 0.65 1.13 -1.82", "Nb -0.65 -1.13 1.82", "Nb 1.95 -1.13 0.00", "Nb -1.95 1.13 0.00", "Nb 2.02 -1.14 2.84", "Nb 2.00 -1.18 -2.84", "Nb -2.00 1.18 2.84", "Nb -2.02 1.14 -2.84", "Nb 3.35 1.17 -0.92", "Nb -3.35 -1.17 0.92", "Nb -0.67 3.49 -0.91", "Nb 0.67 -3.49 0.91", "Nb -2.05 -3.55 -0.03", "Nb 2.05 3.55 0.03", "Nb -0.69 -1.19 -3.87", "Nb 0.69 1.19 3.87", "Nb 3.41 1.19 1.95", "Nb -3.41 -1.19 -1.95", "Nb -0.68 3.55 1.95", "Nb 0.68 -3.55 -1.95"]}}, "run_times": ["PBEsol relaxation of the host alone in the dipole's cell, with a search for lower electronic states, in our DFT code (414 atoms): 89 s on one H100.", "a search of a defect's sites and shapes, with the learned potential PET-MAD, 2 runs (216 to 414 atoms): 195 to 360 s each on 16 vCPUs (AMD EPYC, Intel Xeon).", "PBEsol relaxation of the defect in the dipole's cell, with a search for lower electronic states, in our DFT code, 4 runs (415 atoms): 83 to 87 s each on one H100.", "PBEsol single point of the host alone in the dipole's cell, on a finer mesh, in our DFT code (414 atoms): 35 s on one H100.", "PBEsol single point of the defect in the dipole's cell, on a finer mesh, in our DFT code (415 atoms): 32 s on one H100.", "r²SCAN single point of the defect in the dipole's cell, with a search for lower electronic states, in our DFT code (415 atoms): 130 s on one H100.", "r²SCAN single point of the host alone in the dipole's cell, with a search for lower electronic states, in our DFT code (414 atoms): 125 s on one H100.", "RPBE single point of the defect in the dipole's cell, with a search for lower electronic states, in our DFT code (415 atoms): 72 s on one H100.", "RPBE single point of the host alone in the dipole's cell, with a search for lower electronic states, in our DFT code (414 atoms): 71 s on one H100.", "PBEsol relaxation of the host alone in the perfect supercell, with a search for lower electronic states, in our DFT code (216 atoms): 707 s on 16 vCPUs (AMD EPYC).", "PBEsol relaxation of the defect in the perfect supercell, with a search for lower electronic states, in our DFT code (217 atoms): 29 s on one H100.", "PBEsol single point of the host alone in the perfect supercell, on a finer mesh, in our DFT code (216 atoms): 22 s on one H200.", "PBEsol single point of the defect in the perfect supercell, on a finer mesh, in our DFT code (217 atoms): 20 s on one H100.", "r²SCAN single point of the defect in the perfect supercell, with a search for lower electronic states, in our DFT code (217 atoms): 41 s on one H100.", "r²SCAN single point of the host alone in the perfect supercell, with a search for lower electronic states, in our DFT code (216 atoms): 1,597 s on 16 vCPUs (AMD EPYC).", "RPBE single point of the defect in the perfect supercell, with a search for lower electronic states, in our DFT code (217 atoms): 26 s on one H100.", "RPBE single point of the host alone in the perfect supercell, with a search for lower electronic states, in our DFT code (216 atoms): 891 s on 16 vCPUs (AMD EPYC)."]}